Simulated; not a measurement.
{"series": "Adsorption of NHx on Si(100)-(2×1), with one Cl on each dimer atom", "what_changes": "the number of H", "about": "These values are gathered from the members' own records, and the series may have further members that aren't given here. A pair of members is compared in the methods that have both. The methods disagree on it if two put it in opposite orders, each by more than any stated margin, and it's otherwise too close to tell if one is within that margin. Signs are counted likewise. A percentage is null where the mean size is within the margin. Agreement between methods doesn't show that they're right.", "quantities": [{"quantity": "adsorption energy, in eV", "methods_and_checks": ["Plane-wave PAW DFT, with one adsorbate in a periodic slab's cell. A learned potential proposed the poses, r²SCAN+rVV10 relaxed the best, and the other functionals took its lowest structure, which they relaxed again on metals and left as it was elsewhere, so another form may be lower in them. Each value is for the lowest structure found in which the adsorbate stays whole, counted from the clean slab and the free adsorbate, and is negative for binding. A member that reacted in every start, or in effect in its lowest structure, is missing. Reactions weren't searched for and no barrier was calculated, so a member with no remark on a lower product may be only metastable too. Members can also differ in their cell, as each one's coverage shows, and unlike surfaces in their slab's thickness and in how fully they're ended."], "members": [{"member": "N", "note": "0.8 per nm²; N bonded to the surface's Si at 1.65 Å, with 1 Si–Si bond of the slab opened, reaching below the outermost atoms; its class is unchecked against measurements; its own record has a doubt", "r²SCAN+rVV10": -4.79, "rev-vdW-DF2": -5.02, "RPBE-D3": -4.63, "HSE06-D3": -4.6}, {"member": "NH2", "note": "0.8 per nm²; N bonded to the surface's Si at 1.72 Å, with 1 Si–Si bond of the slab opened, reaching below the outermost atoms; the search also met a lower product of a reaction, at -2.51 eV in r²SCAN+rVV10; that product may have a partly filled band, so its energy may depend more than usual on the coverage; its class is unchecked against measurements; its own record has a doubt", "r²SCAN+rVV10": -1.74, "rev-vdW-DF2": -1.8, "RPBE-D3": -1.54, "HSE06-D3": -1.78, "ωB97M-V": -1.86}, {"member": "NH3", "note": "0.8 per nm²; N bonded to the surface's Si at 2.18 Å, hydrogen-bonded, reaching below the outermost atoms; its class is unchecked against measurements", "r²SCAN+rVV10": -0.25, "rev-vdW-DF2": -0.21, "RPBE-D3": -0.12, "HSE06-D3": -0.26, "ωB97M-V": -0.26}], "agreement": {"margin": 0.05, "all methods": {"on_each_member's_sign": {"agree": 3, "disagree": 0}, "on_each_pair's_order": {"agree": 3, "disagree": 0}}, "rev-vdW-DF2 against r²SCAN+rVV10": {"on_each_member's_sign": {"agree": 3, "disagree": 0}, "on_each_pair's_order": {"agree": 3, "disagree": 0}, "mean_difference": -0.0833, "mean_absolute_difference_as_percent_of_the_mean_size": 4.9, "mean_absolute_difference_in_changes_between_members_as_percent_of_their_mean_size": 5.9}, "RPBE-D3 against r²SCAN+rVV10": {"on_each_member's_sign": {"agree": 3, "disagree": 0}, "on_each_pair's_order": {"agree": 3, "disagree": 0}, "mean_difference": 0.163, "mean_absolute_difference_as_percent_of_the_mean_size": 7.2, "mean_absolute_difference_in_changes_between_members_as_percent_of_their_mean_size": 1.5}, "HSE06-D3 against r²SCAN+rVV10": {"on_each_member's_sign": {"agree": 3, "disagree": 0}, "on_each_pair's_order": {"agree": 3, "disagree": 0}, "mean_difference": 0.0467, "mean_absolute_difference_as_percent_of_the_mean_size": 3.5, "mean_absolute_difference_in_changes_between_members_as_percent_of_their_mean_size": 5.1}, "ωB97M-V against r²SCAN+rVV10": {"on_each_member's_sign": {"agree": 2, "disagree": 0}, "on_each_pair's_order": {"agree": 1, "disagree": 0}, "mean_difference": -0.065, "mean_absolute_difference_as_percent_of_the_mean_size": 6.5, "mean_absolute_difference_in_changes_between_members_as_percent_of_their_mean_size": 7.4}}}]}